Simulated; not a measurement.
{"formula": "Ba6Sc2Ti4O17", "space_group": "P6_3/mmc", "property": "effective masses", "method": {"name": "r²SCAN without spin–orbit coupling or phonons, as the bare bands' conductivity masses, averaged over each edge's carriers at 300 K", "program": "The DFT code and BoltzTraP2 26.3.1"}, "notes": ["A carrier's mass is the harmonic mean over directions.", "The distance to the next band is the least at one k-point, among the states within 0.1 eV of the edge.", "A density-of-states mass gives the effective density of states at 300 K, and can lie under the conductivity mass where a band isn't parabolic.", "Values are capped at 50 mₑ. A heavier mass is only rough, and the interpolation's noise can make it far too light.", "The remaining notes are on the crystal's structure and ground state.", "In a wide-gap oxide of Ti, V, Nb, Ta, Mo or W, the gap in r²SCAN is typically 0 to 15% below the measured edge of absorption, by our tests."], "caution": "Some of these results are doubtful; see the notes after them.", "values": {"electron_mass_mₑ": 3.1, "electron_masses_by_direction_mₑ": {"in the ab plane": 2.1, "along c": 34}, "electron_density_of_states_mass_mₑ": 2.5, "effective_density_of_conduction_states_at_300_K_per_cm3": 1e+20, "conduction_bottom_at": "Γ", "distance_to_the_next_conduction_band_eV": 0.0, "hole_mass_mₑ": 2.9, "hole_masses_by_direction_mₑ": {"in the ab plane": 1.9, "along c": "over 50"}, "hole_density_of_states_mass_mₑ": 3.0, "effective_density_of_valence_states_at_300_K_per_cm3": 1.3e+20, "valence_top_at": "Γ", "distance_to_the_next_valence_band_eV": 0.0}, "structure": {"cell": {"a": 5.827, "c": 29.142}, "sites": [["Ba", "2a", 0, 0, 0], ["Ba", "2b", 0, 0, 0.25], ["Ba", "4f", "1/3", "2/3", 0.09], ["Ba", "4f", "1/3", "2/3", 0.681], ["Sc", "4e", 0, 0, 0.1281], ["Ti", "4f", "1/3", "2/3", 0.2033], ["Ti", "4f", "1/3", "2/3", 0.5577], ["O", "4f", "1/3", "2/3", 0.0027], ["O", "6h", 0.4823, 0.9646, 0.25], ["O", "12k", 0.165, 0.33, 0.5811], ["O", "12k", 0.171, 0.342, 0.1682]], "relaxed_in": "r²SCAN", "starting_structure": "a guess, made by putting other elements into another crystal's structure, and relaxing or resizing it with learned potentials"}, "ground_state": {"method": "r²SCAN", "program": "dft", "energy_above_hull_meV_per_atom": 0, "magnetic_order": "none"}, "notes_on_the_results": {"notes": ["Holes, whose edge lies at Γ: 1.95 mₑ in the ab plane and 10000 along c, with a harmonic mean of 2.92. Their density-of-states mass, with all bands and valleys, is 3.04 mₑ. Two bands meet at the edge, to within 5 meV."], "on_the_method": {"known_error": "We have no test on bands as narrow as its electrons', whose masses depend strongly on the functional, and whose real carriers often hop as small polarons, while in our tests the holes' masses of nine semiconductors were 13% off HSE06's."}}, "run_times": {"this_property": ["r²SCAN single point with band energies, 4 runs (58 atoms, 16 k-points): from 28 s (bands at 16 k-points) to 4.0 min (bands at 320 k-points) on 16 vCPUs (Intel Xeon), summing to 8.9 min.", "r²SCAN single point with band energies (58 atoms, 16 k-points, bands at 1 k-point): 24 s on 4 vCPUs (Intel Xeon).", "BoltzTraP2, band interpolation and Boltzmann transport (58 atoms, 16 bands, 20 irreducible k-points): 4 s on 4 vCPUs (AMD EPYC).", "Together these used 2.4 vCPU-hours."]}}